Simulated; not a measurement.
{"title": "Ordered monolayers of R–Si(OH)₃ (R = 1H,1H,2H,2H-perfluorohexyl) on α-cristobalite SiO₂(101) with 4.9 single silanols per nm²", "method": "Plane-wave PAW DFT in VASP 6.6.1, at 0 K with no vibrations. rev-vdW-DF2 relaxed the structures, and r²SCAN+rVV10, optB88-vdW and BEEF-vdW are single points on those. The three vdW-DFs use VASP's recommended PAW datasets at 500 eV, and r²SCAN+rVV10 harder ones at 600 eV. The single points have real-space projectors, a dipole correction and on a metal a finer mesh of k-points than the relaxations. Smearing is Gaussian, of 0.15 eV on a metal and otherwise 0.03, and energies are extrapolated to none. At each density, rigid molecules with extended chains were packed from random starts, the learned potential PET-MAD-S with D3 relaxed and varied the best of those, and DFT relaxed the lowest few. The free molecule is the lowest of up to four conformers, with its chain extended.", "known_errors": "This kind of calculation missed our marks against measured monolayers, each of which was compared at its measured density, or else at the one with the lowest energy per molecule. For 33 layers the change of work function was off by 0.5 to 0.6 eV (69 to 87%, by the functional), mostly too negative, which is about as poor as guessing one value. Only 8 of those were measured from a clean face, and there rev-vdW-DF2 was off by 0.4 eV (56%). The tilts of 22 were off by 23° (109%), mostly too large. The thicknesses of 13 were off by 18%, and the densities of 18 by 19%, both mostly too small. The energies are unchecked. A second, harder search of 55 random layers found a packing over 0.1 eV lower for 3 of them, by up to 0.3 eV (16%). It moved their changes of work function, which depend strongly on the packing, by about 0.14 eV (12%) on average, and by up to 1.6 eV. Finer k-points moved 16 layers' energies by at most 0.02 eV (0.3% on average). The layer is a perfect crystal with at most three molecules in its cell, on a flat face. So small a cell can space the heads unevenly, which overstates a layer's crowding. A real layer has disordered chains, domains and pinholes, and may rebuild the face, as thiolates do on Cu, Ag and Au by binding adatoms. The search started from the stated form of the head, with acidic protons free to move, so another form may be lower. No barrier to forming the layer, or to its falling apart, was calculated. The energies leave out the entropy that a gas loses on binding, and any solvent, so they don't by themselves say which density forms. Its silanols aren't condensed with each other, as a real silane layer's partly are.", "face": {"name": "α-cristobalite SiO₂(101) with 4.9 single silanols per nm²", "made": "The slab was cut from the bulk crystal, with two sheets of tetrahedra. Its lowest layers are held at the bulk's places, and their cut bonds are capped with H. Its top was annealed with the learned potential PET-MAD-S 1.6, and r²SCAN+rVV10 then chose among several forms. It keeps the lattice constants of r²SCAN+rVV10, and was relaxed again in each layer's own cell."}, "molecule": {"formula": "C₆H₇F₉O₃Si", "smiles": "O[Si](O)(O)CCC(F)(F)C(F)(F)C(F)(F)C(F)(F)F", "R": "1H,1H,2H,2H-perfluorohexyl"}, "equation": "O–H* + R–Si(OH)₃ → O–Si(OH)₂R* + H₂O", "notation": "* marks what is on the face, and a negative energy is downhill from the clean face and the gas. A tilt is from the face's normal, and the thickness runs from the clean face's highest atom to each molecule's highest, both other than H, and is averaged over the cell's molecules. The change of work function is that of the vacuum level over the face, against that under the slab. It leaves out band bending.", "layers": [{"molecules_per_nm²": 2.45, "area_per_molecule_Å²": 40.8, "molecules_in_the_cell": 1, "k_points": "4×2", "energy_of_the_equation_per_molecule_eV": {"rev-vdW-DF2": -1.17, "r²SCAN+rVV10": -1.28, "optB88-vdW": -1.51, "BEEF-vdW": -1.09}, "energy_per_area_in_rev-vdW-DF2_eV_per_nm²": -2.9, "change_of_work_function_eV": {"rev-vdW-DF2": 0.72, "r²SCAN+rVV10": 0.74, "optB88-vdW": 0.72, "BEEF-vdW": 0.72}, "tilt_of_each_tail_degrees": [46], "thickness_Å": 7.3, "gauche_bonds_within_the_cell's_tails": 0, "each_molecule's_bonds_to_the_face_Å": ["Si–O 1.66"], "packings_relaxed_with_the_potential": 80, "DFT's_other_packings_above_it_eV_per_molecule": [0.07, 0.08]}], "structure_of_one_layer": {"molecules_per_nm²": 2.45, "cell_Å": [[3.727, -3.173, 0.0], [5.402, 6.346, 0.0], [0.0, 0.0, 36.0]], "atoms_Å": ["O 5.86 1.10 2.33 held", "Si 6.59 2.54 2.35 held", "H 7.08 2.81 1.00 held", "O 5.54 3.69 2.77 held", "Si 2.25 0.29 2.84 held", "H 1.73 0.18 1.47 held", "O 3.73 -0.36 2.90 held", "O 2.38 1.84 3.29 held", "Si 5.23 0.02 3.35 held", "O 7.81 2.58 3.41 held", "Si 5.38 4.89 3.86", "O 1.29 -0.50 3.90", "O 5.27 0.64 4.86", "O 5.16 4.28 5.36", "O 3.97 -1.07 6.38", "Si 4.71 0.37 6.36", "O 3.65 1.55 6.75", "Si 5.82 4.43 6.84", "O 7.28 3.72 6.88", "O 0.59 -0.36 7.28", "Si 3.37 -2.20 7.39", "O 5.92 0.43 7.45", "Si 3.51 2.74 7.85", "O 4.84 3.68 7.89", "O 3.33 -1.65 8.91", "O 3.32 2.13 9.36", "H 3.98 2.36 10.04", "Si 3.47 -2.13 10.49", "O 5.08 -2.08 10.87", "O 2.54 -1.23 11.45", "C 2.92 -3.90 10.73", "C 2.95 -4.32 12.21", "C 2.41 -5.72 12.38", "F 1.12 -5.82 11.91", "F 3.17 -6.63 11.61", "C 2.44 -6.25 13.85", "F 3.76 -6.41 14.20", "F 1.91 -5.29 14.66", "C 1.68 -7.59 14.12", "F 0.35 -7.40 13.90", "F 2.14 -8.54 13.25", "C 1.82 -8.17 15.56", "F 1.09 -9.31 15.63", "F 1.36 -7.30 16.48", "F 3.10 -8.47 15.85", "H 5.71 -1.58 10.28", "H 2.20 -0.32 11.24", "H 3.56 -4.56 10.13", "H 1.89 -3.99 10.33", "H 2.34 -3.65 12.82", "H 3.98 -4.31 12.60"]}, "run_times": ["rev-vdW-DF2 relaxation of a molecule in VASP, with the learned potential PET-MAD-S choosing the steps, 3 runs (26 atoms): 487 to 649 s each on 32 vCPUs (AMD EPYC, Intel Xeon).", "single points of a molecule in VASP, in rev-vdW-DF2, optB88-vdW, BEEF-vdW (26 atoms): 367 s on 32 vCPUs (Intel Xeon).", "single points of a molecule in VASP, in r²SCAN+rVV10 (26 atoms): 333 s on 32 vCPUs (AMD EPYC).", "rev-vdW-DF2 relaxation of a molecule in VASP, with the learned potential PET-MAD-S choosing the steps (3 atoms): 206 s on 8 vCPUs (AMD EPYC).", "single points of a molecule in VASP, in rev-vdW-DF2, optB88-vdW, BEEF-vdW (3 atoms): 410 s on 8 vCPUs (AMD EPYC).", "single points of a molecule in VASP, in r²SCAN+rVV10 (3 atoms): 295 s on 8 vCPUs (AMD EPYC).", "search over packings with the learned potential PET-MAD-S and D3 (51 atoms): 461 s on 16 vCPUs (AMD EPYC).", "rev-vdW-DF2 relaxation in VASP, with the learned potential PET-MAD-S choosing the steps, 3 runs (51 atoms): 424 to 531 s each on 32 vCPUs (AMD EPYC, Intel Xeon).", "rev-vdW-DF2 relaxation in VASP, with the learned potential PET-MAD-S choosing the steps, 2 runs (28 atoms): 403 to 522 s each on 16 vCPUs (AMD EPYC).", "single points in VASP, in rev-vdW-DF2, optB88-vdW, BEEF-vdW (51 atoms): 383 s on 32 vCPUs (AMD EPYC).", "single points in VASP, in r²SCAN+rVV10, 2 runs (28 to 51 atoms): 566 to 575 s each on 32 vCPUs (AMD EPYC).", "single points in VASP, in rev-vdW-DF2, with spin (51 atoms): 291 s on 32 vCPUs (AMD EPYC).", "single points in VASP, in rev-vdW-DF2, optB88-vdW, BEEF-vdW (28 atoms): 554 s on 16 vCPUs (AMD EPYC)."]}